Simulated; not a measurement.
{"formula": "Ba8P5I", "space_group": "I-4", "property": "orbital make-up of the electronic states", "method": {"name": "r²SCAN+rVV10, with Löwdin's projections of the states", "program": "our DFT code", "known_error": "In our tests on 61 crystals, our DFT code and VASP agreed within 0.05 eV on a centre and 1 point on a share nine times in ten, but another choice of orbitals often changes a share by 10 to 60% of itself, and typically moves a centre by 0.1 eV, or by 0.3 for an early metal's d and 0.7 for a metal's p."}, "notes": ["Our DFT code projects the states on free atoms' orbitals, made orthogonal by Löwdin's method, and our own script averages over energy, so counts and shares are approximate.", "A shell's centre is the mean energy of the middle 80% of its filled states, over all its element's atoms, and its marks are the means around their 10% and 90% points. Its count includes its share of the bonds, so a formally empty shell has one too.", "Energies are from the valence-band top, and states are counted down to −17 eV. A shell may have gaps between its marks, so its centre is a mean and needn't be a level. Weight in a distant band can pull a mark far out, and the centre too.", "The shares of the highest filled and the lowest empty state are means over any states that are degenerate with them. Those within 0.3 eV can differ, since a flatter band nearby can outweigh that state.", "The rest of the states lies in shells that aren't named, such as most elements' outer s, or in no orbital, as between the atoms. Most metals' empty p shells aren't projected on, so their neighbours' counts and shares take in part of that weight.", "The empty d shell of Ba is projected on for the shares, and not for the counts.", "The d shell of Ba is wide enough to take in part of the neighbours' states, so its weight in the filled states can be too high.", "These states are calculated without spin–orbit coupling, which would split Ba 5p and I 5p.", "The remaining notes are on the crystal's structure and ground state.", "The gap in r²SCAN+rVV10 is typically 20 to 30% too narrow, by our tests."], "values": {"filled_shells": {"Ba 5p": {"electrons_per_atom": 6.0, "centre_eV": -13.06, "lower_mark_eV": -13.6, "upper_mark_eV": -12.6}, "P 3p": {"electrons_per_atom": 5.0, "centre_eV": -0.76, "lower_mark_eV": -1.4, "upper_mark_eV": -0.2}, "I 5p": {"electrons_per_atom": 5.7, "centre_eV": -4.33, "lower_mark_eV": -4.4, "upper_mark_eV": -4.2}}, "shares_within_0.3_eV_of_the_valence_band_top_percent": {"P 3p": 75, "Ba 5d": 19, "the rest": 6}, "shares_within_0.3_eV_of_the_conduction_band_bottom_percent": {"Ba 5d": 90, "P 3p": 3, "the rest": 6}, "shares_of_the_highest_filled_state_percent": {"P 3p": 84, "Ba 5d": 9, "I 5p": 1, "the rest": 6}, "shares_of_the_lowest_empty_state_percent": {"Ba 5d": 96, "the rest": 4}}, "structure": {"cell": {"a": 9.888, "c": 9.789}, "sites": [["Ba", "8g", 0.0642, 0.3072, 0.9324], ["Ba", "8g", 0.082, 0.1621, 0.3118], ["P", "2a", 0, 0, 0], ["P", "8g", 0.1338, 0.2441, 0.6238], ["I", "2c", 0, 0.5, 0.25]], "relaxed_in": "r²SCAN+rVV10", "starting_structure": "a guess, made by putting other elements into another crystal's structure, and relaxing or resizing it with learned potentials"}, "ground_state": {"method": "r²SCAN+rVV10", "program": "our DFT code", "energy_above_hull_meV_per_atom": 0, "magnetic_order": "none"}, "notes_on_the_results": {"notes": ["The highest energy at which Ba 5p holds most of the states is −12.63 eV, and the next band begins 4.15 eV above that."]}, "run_times": {"this_property": ["Our DFT code, r²SCAN+rVV10 single point with density of states, 2 runs (14 atoms, 4×4×4 k-mesh, 8×8×8 k-mesh for the density of states): 82 s to 2.1 min each on 16 vCPUs (Intel Xeon).", "Of these, the runs added for the analysis of the shells (methods run: r²SCAN+rVV10) used 34 vCPU-minutes.", "Of these, the runs added for the analysis of the band edges (methods run: r²SCAN+rVV10) used 22 vCPU-minutes.", "A calculation may also rest on runs that weren't added for it."]}}